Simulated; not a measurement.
{"formula": "CoAsTe", "space_group": "P2_1/c", "property": "plasma frequency and Fermi velocity", "method": {"name": "r²SCAN", "program": "The DFT code and BoltzTraP2 26.3.1", "known_error": "In our tests on 28 metals, its plasma frequencies missed the measured ones by 13% in the median and were mostly too high, most of all in the magnets Fe and FeSn, at 1.7 and 2.6 times the measured."}, "notes": ["BoltzTraP2 interpolated the bands from 280 irreducible k-points. The sums over the Fermi surface are at 300 K, without spin–orbit coupling. The plasma frequency is Drude's, unscreened. All electrons are taken to have one mean free path λ, which isn't calculated. Correlations that make electrons heavier are left out."], "caution": "Some of these results are doubtful; see the notes after them.", "structure": {"cell": {"a": 6.22, "b": 5.978, "c": 6.2, "beta": 106.35}, "sites": [["Co", "4e", 0.2347, 0.0128, 0.2449], ["As", "4e", 0.1315, 0.1363, 0.8652], ["Te", "4e", 0.3488, 0.6293, 0.149]], "relaxed_in": "r²SCAN", "starting_structure": "a guess, made by putting other elements into another crystal's structure, and relaxing or resizing it with learned potentials"}, "values": {"plasma_frequency_eV": 1.23, "rms_fermi_velocity_1e5_m_per_s": 2.93, "resistivity_times_mean_free_path_1e-16_ohm_m2": 103, "lowest_plasma_frequency_eV": 1.06, "highest_plasma_frequency_eV": 1.39, "resistivity_times_mean_free_path_along_best_axis_1e-16_ohm_m2": 90.2, "resistivity_times_mean_free_path_along_worst_axis_1e-16_ohm_m2": 119}, "ground_state": {"method": "r²SCAN", "program": "dft", "energy_above_hull_meV_per_atom": 0, "magnetic_order": "none"}, "notes_on_the_results": {"notes": ["The plasma frequency is 1.39 eV at 2° from [101], 1.22 at 3° from [10−1] and 1.06 along b, with a root mean square of 1.23. On their own k-mesh, these sums have 0.12 states per eV and atom at the Fermi level.", "The resistivity times λ is 90.2 × 10⁻¹⁶ Ω m² along [101], 104 along [10−1] and 119 along b, with a harmonic mean of 103.", "In this method it has few carriers, whose number rests on a slight overlap of the bands, so these figures are only rough."]}, "run_times": {"this_property": ["r²SCAN single point with band energies, 3 runs (12 atoms, 192 k-points): from 19 s (bands at 106 k-points) to 38 s (bands at 320 k-points) on 16 vCPUs (AMD EPYC), summing to 80 s.", "BoltzTraP2, band interpolation and Boltzmann transport, 2 runs (12 atoms): 3 s (6 bands, 106 irreducible k-points) and 3 s (5 bands, 280 irreducible k-points) on 4 vCPUs (AMD EPYC).", "Together these used 22 vCPU-minutes."]}}